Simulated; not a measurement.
{"material": "Fd-3m TiW(110) [bcc (110)] on C2/m HgCdO₂(100)", "family": "metals on semiconductors and insulators", "design": {"substrate": "HgCdO2", "film": "TiW", "fit": 1}, "method": "One abrupt interface between two stoichiometric slabs in vacuum, at 0 K, with the film strained to the substrate. Indices are on the axes of each space group's standard setting. Each crystal was relaxed beforehand in r²SCAN+rVV10 in VASP. The learned potential PET-MAD ranked its faces and endings, and with D3 chose the arrangement, and but for magnetic metals and some other magnets set the film's thinning and inner displacements and each slab's far face, which DFT holds as they are. r²SCAN+rVV10 in our DFT code (PAW, 480 eV, dipole correction) relaxed up to 6 Å on each side of the interface, and the same atoms of each slab alone, for up to three pairs of endings. The values are those of the pair with the highest work of separation less the cost of its two cuts, which is the potential's less what the bare slabs gain in DFT. Band edges are those of the unstrained bulk crystals in HSE06, plus any spin–orbit shift from r²SCAN in VASP, lined up by the atoms' potentials in each slab's middle, and followed to the interface along any field there.", "check_against_measurements": {"summary": "The barriers were compared with published measurements on 249 pairs, whatever face was measured and with a pair's two barriers related by its measured gap, and were 0.45 eV off for electrons and 0.53 for holes (root mean square), with the largest misses on wide gaps. Their differences between two substrates under one metal beat predicting none, though for electrons only narrowly without the gaps of over 5 eV, but those between two metals on one substrate didn't: they were 0.44 eV off against 0.38, though 70% of those measured at 0.2 eV or more had the right sign. The works were compared with those of 62 pairs, mostly from liquid drops on ceramics or glass and then raised by 28% (the median by which the solid metals' calculated surface energies exceed their liquids' measured surface tensions), and were 0.76 J/m² too high on average, most of all on nitrides, SiC and diamond, and their differences were worse than predicting none (1.04 against 0.54 J/m²). The dipole is unchecked. Where two metals' barriers were calculated to differ by 0.65 eV or more, the measured difference was typically a third of that, so a ranking of metals is the calculation's, and may not hold in real contacts. The 25 electron barriers that were calculated at 0.6 eV or less, with 1.5 eV or more for holes, were 0.5 eV too low on average. About a fifth of the library was added after this comparison: most of its magnets, ordered alloys and semimetals, every crystal of over 24 atoms, and those with Pr, Nd or a noble gas. Eleven electron barriers with those metals, seven of them Cr's, were then 0.77 eV off, or 0.43 without Cr on BN, which was 2.2 eV too low. Three more were stopped unfinished.", "properties": {"electron barrier": {"bar": "missed, with an error in a change of substrate of 0.63 eV, against a bar of 0.40 and 1.31 for predicting no change", "least_change_taken_as_resolved": "0.65 eV"}, "hole barrier": {"bar": "missed, with an error in a change of substrate of 0.80 eV, against a bar of 0.40 and 1.71 for predicting no change", "least_change_taken_as_resolved": "0.8 eV"}}, "failed": {"a barrier's change between two metals on one substrate": "an error of 0.44 eV, against a bar of 0.40 and 0.38 for predicting no change", "work of separation": "an error in a change of 1.04 J/m², against a bar of 0.45 and 0.54 for predicting no change"}}, "known_limit": "Against measurements of liquid metals on crystals with a gap, this method's works of separation did worse than predicting no change. They are those of ideal, clean faces, and can be many times the measured ones, above all on diamond, SiC and nitrides. Our DFT code often warns that a k-mesh, which is shifted off Γ, lacks the crystal's symmetry. For 107 bulk crystals with that warning, the HSE06 gaps were within 0.1 eV of VASP's. Its effect on the slabs is untested.", "warnings": ["TiW is a small ordered cell, which stands for a crystal whose mixed atoms are usually disordered.", "Nothing tests how far the two crystals would react in time, or whether this interface could be grown. Other faces, endings or oxygen contents can give very different values."], "caution": "Some of these results are doubtful; see the notes after them.", "substrate": {"formula": "HgCdO2", "space_group": "C2/m", "lattice_lengths_A": [6.019, 3.463, 6.466], "face": "(100)", "cells_in_the_ending": 1, "outer_planes_before_relaxing": "O, HgCd at 0.7 Å, O at 1.4 Å, O at 2.9 Å", "on_the_relaxed_bare_face": "each element's outermost atom lies at a depth of 0.0 Å for O, 0.5 Å for Hg and 0.6 Å for Cd", "hse06_gap_eV": 1.85, "r2scan_rvv10_gap_without_spin_orbit_coupling_eV": 0.79, "spin_orbit_coupling_included": true, "bare_ionisation_energy_eV": 6.46, "bare_electron_affinity_eV": 4.61}, "film": {"formula": "TiW", "space_group": "Fd-3m", "lattice_lengths_A": [6.341, 6.341, 6.341], "face": "(110)", "cells_in_the_ending": 1, "outer_planes_before_relaxing": "Ti₂W₂, Ti₂W₂ at 2.2 Å", "on_the_relaxed_bare_face": "each element's outermost atom lies at a depth of 0.0 Å for Ti and 0.2 Å for W", "note": "The lattice lengths are the unstrained crystal's, and the bare levels the strained film's.", "bare_work_function_eV": 4.55}, "fit": "3 cells of TiW(110) on 4 of HgCdO₂(100), with [001] along [001], in 89.6 Å² and 200 atoms; the film is strained by +3.0% and +2.0% in the plane and −2.7% along its normal", "values": {"electron_barrier_eV": -0.04, "hole_barrier_eV": 1.89, "work_of_separation_J_per_m2": 4.66, "shortest_distance_across_A": 1.81, "interface_dipole_eV": -0.02}, "standard_errors": {"electron_barrier_eV": 0.2, "hole_barrier_eV": 0.2, "interface_dipole_eV": 0.2}, "definitions": {"electron_barrier_eV": "The substrate's conduction edge less the Fermi level.", "hole_barrier_eV": "The Fermi level less the substrate's valence edge.", "work_of_separation_J_per_m2": "The energy to part the interface into two relaxed slabs, with the film still strained.", "shortest_distance_across_A": "The shortest distance between an atom of the substrate and one of the film.", "interface_dipole_eV": "How far joining raises the film's levels against the substrate's, from where a common vacuum level puts them.", "standard_errors": "Rough allowances for tied endings, a field in a slab, charge in r²SCAN's bands or a semimetal's gap on the k-mesh. They aren't statistical, and leave out the method's own error."}, "search": ["the learned potential PET-MAD, with D3's dispersion, relaxed 32 placings, and has a work of separation of 4.60 J/m² for this one", "HgCdO₂ ends, before relaxing and in one cell of its face, in O, HgCd at 0.7 Å, O at 1.4 Å, O at 2.9 Å", "TiW ends, before relaxing and in one cell of its face, in Ti₂W₂, Ti₂W₂ at 2.2 Å", "TiW's indices are on its ordered cell's axes, and its (110) is the (110) face of its parent bcc"], "other_endings": [], "bonding": "shortest distance across 1.81 Å (Ti–O, the film's atom first); contacts within 1.17 times their covalent radii and 0.7 Å of both atoms' shortest: Ti–O 13.4 per nm² at 1.81–2.19 Å, W–O 6.7 per nm² at 2.01–2.31 Å, W–Hg 2.2 per nm² at 2.93–3.05 Å", "structure": {"cell_A": [[0.0, 6.466, 0.0], [-13.853, 0.0, 0.0], [0.0, 0.0, 48.0]], "symbols": "O Hg Cd O O Hg Cd O O Hg Cd O O Hg Cd O O Hg Cd O O Hg Cd O O Hg Cd O O Hg Cd O O Hg Cd O O Hg Cd O O Hg Cd O O Hg Cd O O Hg Cd O O Hg Cd O O Hg Cd O O Hg Cd O O Hg Cd O O Hg Cd O O Hg Cd O O Hg Cd O O Hg Cd O O Hg Cd O O Hg Cd O O Hg Cd O O Hg Cd O O Hg Cd O O Hg Cd O O Hg Cd O O Hg Cd O O Hg Cd O O Hg Cd O O Hg Cd O Ti Ti W W Ti Ti W W Ti Ti W W Ti Ti W W Ti Ti W W Ti Ti W W Ti Ti W W Ti Ti W W Ti Ti W W Ti Ti W W Ti Ti W W Ti Ti W W Ti Ti W W Ti Ti W W Ti Ti W W Ti Ti W W Ti Ti W W Ti Ti W W", "substrate_atoms": 128, "positions_from_the_learned_potential_A": [[-8.66, 3.6, 6.65], [-8.66, 5.49, 7.17], [-10.39, 2.37, 7.28], [-8.66, 0.92, 7.72], [-10.39, 2.71, 9.52], [-10.39, 4.57, 10.14], [-8.66, 1.33, 10.06], [-10.39, 6.44, 10.73], [-8.66, 1.89, 12.3], [-8.66, 3.76, 12.98], [-10.39, 0.53, 12.98], [-8.66, 5.63, 13.67], [-10.39, 1.14, 15.21], [-10.39, 3.01, 15.9], [-8.66, 6.24, 15.9], [-10.39, 4.88, 16.58], [-8.66, 0.39, 18.13], [-8.66, 2.26, 18.81], [-10.39, 5.49, 18.81], [-8.66, 4.12, 19.5], [-10.39, 6.1, 21.04], [-10.39, 1.5, 21.72], [-8.66, 4.74, 21.72], [-10.39, 3.37, 22.41], [-8.69, 5.17, 24.04], [-8.65, 0.58, 24.6], [-10.43, 3.84, 24.62], [-8.63, 2.5, 25.27], [-10.01, 1.87, 28.69], [-10.44, 5.37, 27.62], [-8.21, 1.91, 27.29], [-8.6, 3.12, 30.41], [-5.19, 3.6, 6.65], [-5.19, 5.49, 7.17], [-6.93, 2.37, 7.28], [-5.2, 0.92, 7.72], [-6.93, 2.71, 9.52], [-6.93, 4.57, 10.14], [-5.2, 1.33, 10.06], [-6.93, 6.44, 10.73], [-5.19, 1.89, 12.3], [-5.19, 3.76, 12.98], [-6.93, 0.53, 12.98], [-5.19, 5.63, 13.67], [-6.93, 1.14, 15.21], [-6.93, 3.01, 15.9], [-5.19, 6.24, 15.9], [-6.93, 4.88, 16.58], [-5.19, 0.39, 18.13], [-5.19, 2.26, 18.81], [-6.93, 5.49, 18.81], [-5.19, 4.12, 19.5], [-6.93, 6.1, 21.04], [-6.93, 1.5, 21.72], [-5.19, 4.74, 21.72], [-6.93, 3.37, 22.41], [-5.23, 5.17, 24.05], [-5.23, 0.57, 24.65], [-6.94, 3.82, 24.52], [-5.26, 2.47, 25.21], [-6.93, 3.38, 28.29], [-7.6, 5.8, 27.94], [-4.86, 2.96, 27.23], [-4.59, 3.17, 29.4], [-1.73, 3.6, 6.65], [-1.73, 5.49, 7.17], [-3.46, 2.37, 7.28], [-1.73, 0.92, 7.72], [-3.46, 2.71, 9.52], [-3.46, 4.57, 10.14], [-1.73, 1.33, 10.06], [-3.46, 6.44, 10.73], [-1.73, 1.89, 12.3], [-1.73, 3.76, 12.98], [-3.46, 0.53, 12.98], [-1.73, 5.63, 13.67], [-3.46, 1.14, 15.21], [-3.46, 3.01, 15.9], [-1.73, 6.24, 15.9], [-3.46, 4.88, 16.58], [-1.73, 0.39, 18.13], [-1.73, 2.26, 18.81], [-3.46, 5.49, 18.81], [-1.73, 4.12, 19.5], [-3.46, 6.1, 21.04], [-3.46, 1.5, 21.72], [-1.73, 4.74, 21.72], [-3.46, 3.37, 22.41], [-1.71, 5.43, 23.97], [-1.68, 0.82, 24.71], [-3.33, 3.96, 24.62], [-1.66, 2.62, 25.53], [-3.7, 4.73, 26.77], [-4.71, 6.31, 28.02], [-1.87, 4.66, 27.98], [-2.28, 1.53, 29.43], [-12.12, 3.6, 6.65], [-12.12, 5.49, 7.17], [-0.0, 2.37, 7.28], [-12.12, 0.92, 7.72], [-13.85, 2.71, 9.52], [-13.85, 4.57, 10.14], [-12.12, 1.33, 10.06], [-0.0, 6.44, 10.73], [-12.12, 1.89, 12.3], [-12.12, 3.76, 12.98], [0.0, 0.53, 12.98], [-12.12, 5.63, 13.67], [0.0, 1.14, 15.21], [0.0, 3.01, 15.9], [-12.12, 6.24, 15.9], [0.0, 4.88, 16.58], [-12.12, 0.39, 18.13], [-12.12, 2.26, 18.81], [0.0, 5.49, 18.81], [-12.12, 4.12, 19.5], [0.0, 6.1, 21.04], [0.0, 1.5, 21.72], [-12.12, 4.74, 21.72], [0.0, 3.37, 22.41], [-12.07, 5.29, 24.0], [-12.06, 0.67, 24.68], [-0.05, 4.05, 24.61], [-12.11, 2.57, 25.33], [-0.03, 4.62, 26.86], [-13.2, 6.37, 28.11], [-13.3, 2.5, 27.19], [-12.55, 3.13, 29.38], [-8.6, 6.37, 41.35], [-10.91, 4.69, 41.35], [-10.91, 1.5, 41.2], [-8.61, 3.09, 41.19], [-10.92, 3.1, 39.15], [-8.61, 1.5, 39.14], [-8.61, 4.72, 39.19], [-10.92, 6.34, 39.19], [-8.61, 6.34, 36.97], [-10.92, 4.73, 36.97], [-10.92, 1.49, 36.97], [-8.61, 3.11, 36.97], [-10.88, 3.11, 34.74], [-8.6, 1.5, 34.75], [-8.6, 4.72, 34.79], [-10.9, 6.35, 34.79], [-8.62, 6.45, 32.65], [-10.94, 4.72, 32.57], [-10.96, 1.5, 32.55], [-8.61, 3.13, 32.52], [-10.73, 3.09, 29.99], [-8.74, 1.25, 30.09], [-8.69, 5.12, 30.58], [-11.08, 6.24, 30.52], [-13.22, 6.37, 41.35], [-1.68, 4.69, 41.35], [-1.68, 1.5, 41.2], [-13.23, 3.09, 41.19], [-1.68, 3.1, 39.15], [-13.23, 1.5, 39.14], [-13.23, 4.72, 39.19], [-1.68, 6.34, 39.19], [-13.22, 6.34, 36.97], [-1.68, 4.73, 36.97], [-1.68, 1.49, 36.97], [-13.22, 3.11, 36.97], [-1.69, 3.11, 34.83], [-13.21, 1.5, 34.82], [-13.22, 4.71, 34.82], [-1.68, 6.35, 34.83], [-13.24, 6.33, 32.66], [-1.69, 4.73, 32.65], [-1.67, 1.48, 32.67], [-13.25, 3.1, 32.67], [-1.69, 3.0, 30.49], [-13.14, 1.56, 30.43], [-13.3, 4.65, 30.53], [-1.66, 6.35, 30.47], [-3.99, 6.37, 41.35], [-6.29, 4.69, 41.35], [-6.29, 1.5, 41.2], [-3.99, 3.09, 41.19], [-6.3, 3.1, 39.15], [-3.99, 1.5, 39.14], [-3.99, 4.72, 39.19], [-6.3, 6.34, 39.19], [-3.99, 6.34, 36.97], [-6.3, 4.73, 36.97], [-6.3, 1.49, 36.97], [-3.99, 3.11, 36.97], [-6.32, 3.12, 34.72], [-4.01, 1.5, 34.8], [-4.0, 4.72, 34.81], [-6.3, 6.35, 34.77], [-3.98, 6.37, 32.61], [-6.28, 4.75, 32.51], [-6.26, 1.52, 32.53], [-3.96, 3.12, 32.63], [-6.51, 3.24, 29.98], [-4.04, 1.58, 30.34], [-3.87, 4.71, 30.52], [-6.25, 6.4, 30.49]], "relaxed_positions_A": [[-8.66, 3.6, 6.65], [-8.66, 5.49, 7.17], [-10.39, 2.37, 7.28], [-8.66, 0.92, 7.72], [-10.39, 2.71, 9.52], [-10.39, 4.57, 10.14], [-8.66, 1.33, 10.06], [-10.39, 6.44, 10.73], [-8.66, 1.89, 12.3], [-8.66, 3.76, 12.98], [-10.39, 0.53, 12.98], [-8.66, 5.63, 13.67], [-10.39, 1.14, 15.21], [-10.39, 3.01, 15.9], [-8.66, 6.24, 15.9], [-10.39, 4.88, 16.58], [-8.66, 0.39, 18.13], [-8.66, 2.26, 18.81], [-10.39, 5.49, 18.81], [-8.66, 4.12, 19.5], [-10.39, 6.1, 21.04], [-10.39, 1.5, 21.72], [-8.66, 4.74, 21.72], [-10.39, 3.37, 22.41], [-8.68, 5.24, 24.0], [-8.69, 0.67, 24.58], [-10.46, 3.95, 24.63], [-8.72, 2.59, 25.23], [-10.24, 1.46, 29.21], [-10.41, 4.9, 27.63], [-8.47, 2.12, 27.31], [-8.5, 3.16, 30.25], [-5.19, 3.6, 6.65], [-5.19, 5.49, 7.17], [-6.93, 2.37, 7.28], [-5.2, 0.92, 7.72], [-6.93, 2.71, 9.52], [-6.93, 4.57, 10.14], [-5.2, 1.33, 10.06], [-6.93, 6.44, 10.73], [-5.19, 1.89, 12.3], [-5.19, 3.76, 12.98], [-6.93, 0.53, 12.98], [-5.19, 5.63, 13.67], [-6.93, 1.14, 15.21], [-6.93, 3.01, 15.9], [-5.19, 6.24, 15.9], [-6.93, 4.88, 16.58], [-5.19, 0.39, 18.13], [-5.19, 2.26, 18.81], [-6.93, 5.49, 18.81], [-5.19, 4.12, 19.5], [-6.93, 6.1, 21.04], [-6.93, 1.5, 21.72], [-5.19, 4.74, 21.72], [-6.93, 3.37, 22.41], [-5.25, 5.23, 23.98], [-5.26, 0.64, 24.56], [-6.96, 3.9, 24.57], [-5.26, 2.56, 25.1], [-6.82, 3.44, 27.97], [-7.62, 6.01, 28.02], [-4.67, 2.63, 27.18], [-4.61, 3.21, 29.4], [-1.73, 3.6, 6.65], [-1.73, 5.49, 7.17], [-3.46, 2.37, 7.28], [-1.73, 0.92, 7.72], [-3.46, 2.71, 9.52], [-3.46, 4.57, 10.14], [-1.73, 1.33, 10.06], [-3.46, 6.44, 10.73], [-1.73, 1.89, 12.3], [-1.73, 3.76, 12.98], [-3.46, 0.53, 12.98], [-1.73, 5.63, 13.67], [-3.46, 1.14, 15.21], [-3.46, 3.01, 15.9], [-1.73, 6.24, 15.9], [-3.46, 4.88, 16.58], [-1.73, 0.39, 18.13], [-1.73, 2.26, 18.81], [-3.46, 5.49, 18.81], [-1.73, 4.12, 19.5], [-3.46, 6.1, 21.04], [-3.46, 1.5, 21.72], [-1.73, 4.74, 21.72], [-3.46, 3.37, 22.41], [-1.78, 5.42, 23.93], [-1.73, 0.78, 24.72], [-3.4, 3.98, 24.63], [-1.65, 2.61, 25.48], [-3.71, 4.58, 26.79], [-4.6, 6.35, 27.94], [-1.91, 4.66, 27.98], [-2.25, 1.52, 29.41], [-12.12, 3.6, 6.65], [-12.12, 5.49, 7.17], [-0.0, 2.37, 7.28], [-12.12, 0.92, 7.72], [-13.85, 2.71, 9.52], [-13.85, 4.57, 10.14], [-12.12, 1.33, 10.06], [-0.0, 6.44, 10.73], [-12.12, 1.89, 12.3], [-12.12, 3.76, 12.98], [0.0, 0.53, 12.98], [-12.12, 5.63, 13.67], [0.0, 1.14, 15.21], [0.0, 3.01, 15.9], [-12.12, 6.24, 15.9], [0.0, 4.88, 16.58], [-12.12, 0.39, 18.13], [-12.12, 2.26, 18.81], [0.0, 5.49, 18.81], [-12.12, 4.12, 19.5], [0.0, 6.1, 21.04], [0.0, 1.5, 21.72], [-12.12, 4.74, 21.72], [0.0, 3.37, 22.41], [-12.09, 5.37, 23.96], [-12.11, 0.77, 24.66], [-0.04, 4.12, 24.6], [-12.16, 2.64, 25.34], [-0.07, 4.65, 26.82], [-13.19, 6.42, 28.05], [-13.58, 2.5, 27.11], [-12.42, 3.19, 29.35], [-8.56, 6.41, 41.33], [-10.87, 4.73, 41.34], [-10.87, 1.54, 41.18], [-8.56, 3.12, 41.18], [-10.87, 3.13, 39.13], [-8.57, 1.53, 39.13], [-8.57, 4.76, 39.17], [-10.87, 6.38, 39.17], [-8.56, 6.38, 36.95], [-10.87, 4.76, 36.95], [-10.87, 1.52, 36.95], [-8.56, 3.15, 36.95], [-10.87, 3.14, 34.76], [-8.58, 1.56, 34.76], [-8.57, 4.73, 34.79], [-10.88, 6.39, 34.79], [-8.57, 6.47, 32.7], [-10.89, 4.77, 32.56], [-10.93, 1.54, 32.56], [-8.58, 3.15, 32.56], [-10.69, 3.1, 30.23], [-8.54, 1.26, 30.22], [-8.72, 5.11, 30.67], [-11.0, 6.43, 30.4], [-13.18, 6.41, 41.33], [-1.63, 4.73, 41.34], [-1.63, 1.54, 41.18], [-13.18, 3.12, 41.18], [-1.64, 3.13, 39.13], [-13.18, 1.53, 39.13], [-13.18, 4.76, 39.17], [-1.64, 6.38, 39.17], [-13.18, 6.38, 36.95], [-1.64, 4.76, 36.95], [-1.64, 1.52, 36.95], [-13.18, 3.15, 36.95], [-1.62, 3.14, 34.8], [-13.17, 1.53, 34.79], [-13.17, 4.75, 34.78], [-1.63, 6.39, 34.8], [-13.19, 6.38, 32.56], [-1.62, 4.75, 32.61], [-1.62, 1.52, 32.64], [-13.18, 3.14, 32.61], [-1.67, 3.03, 30.47], [-13.14, 1.62, 30.29], [-13.18, 4.73, 30.44], [-1.68, 6.35, 30.47], [-3.94, 6.41, 41.33], [-6.25, 4.73, 41.34], [-6.25, 1.54, 41.18], [-3.95, 3.12, 41.18], [-6.26, 3.13, 39.13], [-3.95, 1.53, 39.13], [-3.95, 4.76, 39.17], [-6.25, 6.38, 39.17], [-3.95, 6.38, 36.95], [-6.26, 4.76, 36.95], [-6.26, 1.52, 36.95], [-3.95, 3.15, 36.95], [-6.27, 3.13, 34.72], [-3.96, 1.53, 34.79], [-3.95, 4.75, 34.8], [-6.25, 6.38, 34.8], [-3.93, 6.4, 32.61], [-6.25, 4.77, 32.56], [-6.21, 1.54, 32.54], [-3.91, 3.16, 32.65], [-6.5, 3.47, 29.75], [-4.06, 1.61, 30.28], [-3.88, 4.75, 30.52], [-6.18, 6.33, 30.55]], "largest_force_eV_per_A": 0.052}, "notes_on_the_results": {"warnings": ["The Fermi level has reached r²SCAN's own conduction band, whose carriers hold it back, so the barriers are less sure. The edges are read just behind the relaxed atoms.", "A negative barrier's size isn't reliable, since the edges were corrected after the charge had settled, and the k-mesh misses the band's extremum. It means that there is little or no barrier, and that the other is about the gap.", "The joined cell has rearranged, moving an atom of O in HgCdO₂ by 3.9 Å, and another search could end elsewhere.", "The crystals have begun to react or mix, and the values include that. These atoms have lost at least half of their shortest bonds to their own crystal, and are bonded to the other: 6 O of HgCdO₂ (from Hg to Ti), 3 Hg of HgCdO₂ (from O to Ti), 1 Hg of HgCdO₂ (from O to W) and 1 Cd of HgCdO₂ (from O to Ti)."]}, "run_times": ["structure search with the learned potential PET-MAD and D3 (200 atoms): 457 s on 16 vCPUs (AMD EPYC).", "r²SCAN+rVV10 potentials and edges of a bulk crystal in our DFT code (4 atoms): 4 s on 16 vCPUs (AMD EPYC).", "HSE06 band edges of a bulk crystal in our DFT code (4 atoms): 6 s on 16 vCPUs (AMD EPYC).", "r²SCAN+rVV10 relaxation of a slab in our DFT code, 3 runs (72 to 200 atoms): 215 to 2,386 s each on 16 vCPUs (AMD EPYC).", "r²SCAN+rVV10 single point of a slab in our DFT code (200 atoms): 633 s on 60 vCPUs (Intel Xeon).", "r²SCAN+rVV10 single point of a slab in our DFT code, 2 runs (72 to 128 atoms): 139 to 244 s each on 16 vCPUs (AMD EPYC, Intel Xeon)."]}